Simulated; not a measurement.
{"series": "Interstitials at the intrinsic stacking fault on (1 1 1) in zinc-blende ZnS", "what_changes": "the guest", "about": "These values are gathered from the members' own records, and the series may have further members that aren't given here. A pair of members is compared in the methods that have both. The methods disagree on it if two put it in opposite orders, each by more than any stated margin, and it's otherwise too close to tell if one is within that margin. Signs are counted likewise. A percentage is null where the mean size is within the margin. Agreement between methods doesn't show that they're right.", "quantities": [{"quantity": "the segregation energy on the lowest site found in the fault's own layers, in eV", "methods_and_checks": [{"for": ["interstitial H, at a charge of +1", "interstitial Li, at a charge of +1", "interstitial Na, at a charge of +1", "interstitial Cu, at a charge of +1"], "about": "Each energy is against a site far from the fault, and is negative where the fault binds the guest. The fault is polar: in r²SCAN an electron's potential energy steps by +0.022 eV across it, as the height rises towards the cation face. So a positive guest lies 0.022 eV higher anywhere below the fault, until free carriers screen the step. Its energies are shifted to count from the crystal on the other side, with the repeated cell's own field taken out. Every method takes r²SCAN's step, so they agree more than they otherwise would. r²SCAN relaxed a member in the DFT code, with plane waves and PAW, and any other functional is a single point on that structure, scaled to its own volume but for HSE06 and TASK. No segregation energy has been checked against a measurement."}, {"for": ["interstitial He, neutral"], "about": "Each energy is against a site far from the fault, and is negative where the fault binds the guest. r²SCAN relaxed a member in the DFT code, with plane waves and PAW, and any other functional is a single point on that structure, scaled to its own volume but for HSE06 and TASK. No segregation energy has been checked against a measurement."}], "members": [{"member": "interstitial H, at a charge of +1", "note": "A site over 4 Å from the fault lies 0.06 eV below the reference. It may be a real trap, or a form that the search missed in the perfect crystal, which would make the binding too strong.", "r2SCAN": -0.067, "HSE06": -0.079, "PBEsol": -0.066}, {"member": "interstitial He, neutral", "r2SCAN": -0.172, "HSE06": -0.172, "PBEsol": -0.177}, {"member": "interstitial Li, at a charge of +1", "r2SCAN": 0.046, "HSE06": 0.062, "PBEsol": 0.0}, {"member": "interstitial Na, at a charge of +1", "r2SCAN": -0.419, "HSE06": -0.418, "PBEsol": -0.42}, {"member": "interstitial Cu, at a charge of +1", "r2SCAN": 0.095, "HSE06": 0.181, "PBEsol": 0.123}], "agreement": {"margin": 0.01, "all methods": {"on_each_member's_sign": {"agree": 4, "disagree": 0, "too_close_to_tell": 1}, "on_each_pair's_order": {"agree": 10, "disagree": 0}}, "HSE06 against r2SCAN": {"on_each_member's_sign": {"agree": 5, "disagree": 0}, "on_each_pair's_order": {"agree": 10, "disagree": 0}, "mean_difference": 0.0182, "mean_absolute_difference_as_percent_of_the_mean_size": 14.4, "mean_absolute_difference_in_changes_between_members_as_percent_of_their_mean_size": 17.0}, "PBEsol against r2SCAN": {"on_each_member's_sign": {"agree": 4, "disagree": 0, "too_close_to_tell": 1}, "on_each_pair's_order": {"agree": 10, "disagree": 0}, "mean_difference": -0.0046, "mean_absolute_difference_as_percent_of_the_mean_size": 10.1, "mean_absolute_difference_in_changes_between_members_as_percent_of_their_mean_size": 12.4}}}]}